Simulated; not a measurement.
{"material": "I4/mcm Hf₂Si(001) on P-4m2 HgCdTe₂(001) [zincblende (100)]", "family": "metals on semiconductors and insulators", "design": {"substrate": "HgCdTe2", "film": "Hf2Si", "fit": 1}, "method": "One abrupt interface between two stoichiometric slabs in vacuum, at 0 K, with the film strained to the substrate. Indices are on the axes of each space group's standard setting. Each crystal was relaxed beforehand in r²SCAN+rVV10 in VASP. The learned potential PET-MAD ranked its faces and endings, and with D3 chose the arrangement, and but for magnetic metals and some other magnets set the film's thinning and inner displacements and each slab's far face, which DFT holds as they are. r²SCAN+rVV10 in our DFT code (PAW, 480 eV, dipole correction) relaxed up to 6 Å on each side of the interface, and the same atoms of each slab alone, for up to three pairs of endings. The values are those of the pair with the highest work of separation less the cost of its two cuts, which is the potential's less what the bare slabs gain in DFT. Band edges are those of the unstrained bulk crystals in HSE06, plus any spin–orbit shift from r²SCAN in VASP, lined up by the atoms' potentials in each slab's middle, and followed to the interface along any field there.", "check_against_measurements": {"summary": "The barriers were compared with published measurements on 249 pairs, whatever face was measured and with a pair's two barriers related by its measured gap, and were 0.45 eV off for electrons and 0.53 for holes (root mean square), with the largest misses on wide gaps. Their differences between two substrates under one metal beat predicting none, though for electrons only narrowly without the gaps of over 5 eV, but those between two metals on one substrate didn't: they were 0.44 eV off against 0.38, though 70% of those measured at 0.2 eV or more had the right sign. The works were compared with those of 62 pairs, mostly from liquid drops on ceramics or glass and then raised by 28% (the median by which the solid metals' calculated surface energies exceed their liquids' measured surface tensions), and were 0.76 J/m² too high on average, most of all on nitrides, SiC and diamond, and their differences were worse than predicting none (1.04 against 0.54 J/m²). The dipole is unchecked. Where two metals' barriers were calculated to differ by 0.65 eV or more, the measured difference was typically a third of that, so a ranking of metals is the calculation's, and may not hold in real contacts. The 25 electron barriers that were calculated at 0.6 eV or less, with 1.5 eV or more for holes, were 0.5 eV too low on average. About a fifth of the library was added after this comparison: most of its magnets, ordered alloys and semimetals, every crystal of over 24 atoms, and those with Pr, Nd or a noble gas. Eleven electron barriers with those metals, seven of them Cr's, were then 0.77 eV off, or 0.43 without Cr on BN, which was 2.2 eV too low. Three more were stopped unfinished.", "properties": {"electron barrier": {"bar": "missed, with an error in a change of substrate of 0.63 eV, against a bar of 0.40 and 1.31 for predicting no change", "least_change_taken_as_resolved": "0.65 eV"}, "hole barrier": {"bar": "missed, with an error in a change of substrate of 0.80 eV, against a bar of 0.40 and 1.71 for predicting no change", "least_change_taken_as_resolved": "0.8 eV"}}, "failed": {"a barrier's change between two metals on one substrate": "an error of 0.44 eV, against a bar of 0.40 and 0.38 for predicting no change", "work of separation": "an error in a change of 1.04 J/m², against a bar of 0.45 and 0.54 for predicting no change"}}, "warnings": ["Spin–orbit coupling may close or invert HgCdTe₂'s gap, which these edges don't allow for, so they may be out by a few tenths of an eV.", "Under this face, HgCdTe₂'s ordered cell has planes with unlike shares of Hg and Cd, where a random alloy's are alike. So its bare levels and the values belong to this ordering and ending, and needn't be the alloy's.", "HgCdTe₂ is a small ordered cell, which stands for a crystal whose mixed atoms are usually disordered. Its gap and band edges may differ from a random one's by a few tenths of an eV.", "Nothing tests how far the two crystals would react in time, or whether this interface could be grown. Other faces, endings or oxygen contents can give very different values."], "caution": "Some of these results are doubtful; see the notes after them.", "substrate": {"formula": "HgCdTe2", "space_group": "P-4m2", "lattice_lengths_A": [4.609, 4.609, 6.555], "face": "(001)", "cells_in_the_ending": 2, "outer_planes_before_relaxing": "Hg, Te₂ at 1.6 Å", "on_the_relaxed_bare_face": "each element's outermost atom lies at a depth of 0.0 Å for Hg, 0.1 Å for Te and 1.8 Å for Cd", "hse06_gap_eV": 0.43, "r2scan_rvv10_gap_without_spin_orbit_coupling_eV": 0.29, "spin_orbit_coupling_included": true, "bare_ionisation_energy_eV": 5.07, "bare_electron_affinity_eV": 4.64}, "film": {"formula": "Hf2Si", "space_group": "I4/mcm", "lattice_lengths_A": [6.538, 6.538, 5.157], "face": "(001)", "cells_in_the_ending": 1, "outer_planes_before_relaxing": "Hf₄, Si₂ at 1.3 Å, Hf₄ at 2.6 Å", "on_the_relaxed_bare_face": "each element's outermost atom lies at a depth of 0.0 Å for Hf and 1.2 Å for Si", "note": "The lattice lengths are the unstrained crystal's, and the bare levels the strained film's.", "bare_work_function_eV": 4.36}, "fit": "1 cell of Hf₂Si(001) on 2 of HgCdTe₂(001), with [010] along [110], in 42.5 Å² and 62 atoms; the film is strained by −0.3% and −0.3% in the plane and +0.3% along its normal", "values": {"electron_barrier_eV": -0.5, "hole_barrier_eV": 0.94, "work_of_separation_J_per_m2": 2.55, "shortest_distance_across_A": 2.84, "interface_dipole_eV": 0.23}, "standard_errors": {"electron_barrier_eV": 0.5, "hole_barrier_eV": 0.5, "interface_dipole_eV": 0.5}, "definitions": {"electron_barrier_eV": "The substrate's conduction edge less the Fermi level.", "hole_barrier_eV": "The Fermi level less the substrate's valence edge.", "work_of_separation_J_per_m2": "The energy to part the interface into two relaxed slabs, with the film still strained.", "shortest_distance_across_A": "The shortest distance between an atom of the substrate and one of the film.", "interface_dipole_eV": "How far joining raises the film's levels against the substrate's, from where a common vacuum level puts them.", "standard_errors": "Rough allowances for tied endings, a field in a slab, charge in r²SCAN's bands or a semimetal's gap on the k-mesh. They aren't statistical, and leave out the method's own error."}, "search": ["the learned potential PET-MAD, with D3's dispersion, relaxed 30 placings of 3 pairs of endings, and has a work of separation of 2.50 J/m² for this one", "HgCdTe₂(001) is made neutral by a partly filled outer plane, and ends, before relaxing and in 2 cells of its face, in Hg, Te₂ at 1.6 Å", "Hf₂Si ends, before relaxing and in one cell of its face, in Hf₄, Si₂ at 1.3 Å, Hf₄ at 2.6 Å", "HgCdTe₂'s indices are on its ordered cell's axes, and its (001) is the (100) face of its parent zincblende"], "other_endings": ["in the same DFT with Hf₂Si ending in Si, Hf₄ at 1.3 Å, Si₂ at 2.6 Å (the cut goes through a plane of Si₂, and leaves it partly filled, with Si), which ranks 0.86 J/m² behind: electron barrier −0.30 eV, hole barrier 0.73 eV, dipole +0.10 eV and work of separation 1.67 J/m², with a bare work function of 4.44 eV for Hf₂Si and Si–Cd nearest across (its joined cell's furthest atom, of Hg, moved 2.33 Å; less sure, for charge in r²SCAN's own bands, a negative barrier, a rearranged joined cell and a rearranged bare slab)", "in the same DFT with Hf₂Si ending in Si₂, Hf₄ at 1.3 Å, Si₂ at 2.6 Å, which ranks 1.54 J/m² behind: electron barrier −0.03 eV, hole barrier 0.46 eV, dipole +0.23 eV and work of separation 1.02 J/m², with a bare work function of 4.83 eV for Hf₂Si and Si–Te nearest across (its joined cell's furthest atom, of Hg, moved 2.38 Å; less sure, for charge in r²SCAN's own bands, a negative barrier, a rearranged joined cell and a rearranged bare slab)"], "bonding": "shortest distance across 2.84 Å (Hf–Hg, the film's atom first); contacts within 1.17 times their covalent radii and 0.7 Å of both atoms' shortest: Hf–Hg 4.7 per nm² at 2.84–3.08 Å, Hf–Te 14.1 per nm² at 2.85–3.00 Å, Hf–Cd 4.7 per nm² at 2.93–3.05 Å", "structure": {"cell_A": [[4.609, 4.609, 0.0], [-4.609, 4.609, 0.0], [0.0, 0.0, 50.4]], "symbols": "Hg Te Te Cd Cd Te Te Hg Hg Te Te Cd Cd Te Te Hg Hg Te Te Cd Cd Te Te Hg Hg Te Te Cd Cd Te Te Hg Si Si Hf Hf Hf Hf Si Si Hf Hf Hf Hf Si Si Hf Hf Hf Hf Si Si Hf Hf Hf Hf Si Si Hf Hf Hf Hf", "substrate_atoms": 32, "positions_from_the_learned_potential_A": [[0.0, 0.0, 6.93], [0.0, 6.58, 7.03], [-0.0, 2.63, 7.04], [-2.3, 6.91, 8.73], [2.3, 6.9, 8.74], [2.32, 4.6, 10.37], [-2.32, 4.6, 10.37], [0.0, 0.0, 12.02], [0.0, 4.61, 12.02], [-0.0, 6.91, 13.66], [0.0, 2.3, 13.66], [-2.3, 6.91, 15.29], [2.3, 6.91, 15.29], [2.3, 4.61, 16.93], [-2.3, 4.61, 16.93], [0.0, 0.0, 18.57], [0.0, 4.61, 18.57], [-0.0, 6.91, 20.22], [0.0, 2.3, 20.22], [-2.3, 6.91, 21.85], [2.3, 6.91, 21.85], [2.3, 4.61, 23.48], [-2.3, 4.61, 23.48], [0.0, 0.0, 25.13], [0.0, 4.61, 25.13], [0.32, 6.88, 26.8], [-0.34, 2.33, 26.81], [2.29, 2.42, 27.47], [0.58, 6.64, 29.63], [2.87, 4.28, 29.81], [-2.62, 5.16, 29.82], [-0.47, 2.7, 29.72], [-0.47, 1.82, 43.47], [-0.46, 6.43, 43.47], [0.3, 8.73, 42.33], [-1.23, 4.12, 42.33], [1.84, 2.58, 42.33], [1.84, 5.67, 42.33], [-0.46, 6.43, 41.02], [-0.47, 1.82, 41.02], [0.4, 4.12, 39.74], [3.28, 4.12, 39.74], [1.84, 7.29, 39.74], [-2.77, 5.56, 39.74], [-0.46, 1.82, 38.43], [-0.46, 6.43, 38.43], [0.4, 8.73, 37.13], [-1.33, 4.12, 37.13], [1.84, 2.68, 37.13], [1.84, 5.57, 37.13], [-0.47, 6.43, 35.83], [-0.46, 1.82, 35.84], [0.41, 4.12, 34.54], [3.27, 4.12, 34.56], [1.84, 7.31, 34.55], [-2.77, 5.56, 34.55], [-0.44, 1.78, 33.26], [-0.5, 6.45, 33.26], [0.32, 8.67, 31.97], [-1.21, 4.15, 32.07], [1.78, 2.6, 31.96], [1.85, 5.67, 32.09]], "relaxed_positions_A": [[0.0, 0.0, 6.93], [0.0, 6.58, 7.03], [-0.0, 2.63, 7.04], [-2.3, 6.91, 8.73], [2.3, 6.9, 8.74], [2.32, 4.6, 10.37], [-2.32, 4.6, 10.37], [0.0, 0.0, 12.02], [0.0, 4.61, 12.02], [0.0, 6.91, 13.66], [0.0, 2.3, 13.66], [-2.3, 6.91, 15.29], [2.3, 6.91, 15.29], [2.3, 4.61, 16.93], [-2.3, 4.61, 16.93], [0.0, 0.0, 18.57], [0.0, 4.61, 18.57], [0.0, 6.91, 20.22], [0.0, 2.3, 20.22], [-2.3, 6.91, 21.85], [2.3, 6.91, 21.85], [2.3, 4.61, 23.48], [-2.3, 4.61, 23.48], [0.0, 0.0, 25.13], [0.0, 4.61, 25.13], [0.35, 6.89, 26.77], [-0.32, 2.33, 26.78], [2.32, 2.45, 27.46], [0.63, 6.71, 29.67], [2.9, 4.27, 29.79], [-2.63, 5.19, 29.8], [-0.35, 2.78, 29.78], [-0.49, 1.78, 43.5], [-0.49, 6.39, 43.5], [0.27, 8.7, 42.35], [-1.25, 4.09, 42.36], [1.81, 2.54, 42.36], [1.81, 5.63, 42.35], [-0.49, 6.39, 41.04], [-0.49, 1.78, 41.04], [0.38, 4.09, 39.76], [3.25, 4.09, 39.76], [1.81, 7.26, 39.76], [-2.79, 5.52, 39.76], [-0.49, 1.78, 38.45], [-0.49, 6.39, 38.45], [0.37, 8.69, 37.16], [-1.35, 4.09, 37.16], [1.82, 2.64, 37.16], [1.81, 5.53, 37.16], [-0.49, 6.39, 35.87], [-0.49, 1.78, 35.87], [0.38, 4.08, 34.55], [3.25, 4.08, 34.55], [1.81, 7.26, 34.56], [-2.79, 5.53, 34.55], [-0.48, 1.76, 33.26], [-0.5, 6.4, 33.26], [0.31, 8.65, 32.0], [-1.31, 4.13, 32.09], [1.77, 2.58, 32.0], [1.85, 5.59, 32.09]], "largest_force_eV_per_A": 0.025}, "notes_on_the_results": {"known_limit": "Against measurements of liquid metals on crystals with a gap, this method's works of separation did worse than predicting no change. They are those of ideal, clean faces, and can be many times the measured ones, above all on diamond, SiC and nitrides. ", "warnings": ["HgCdTe₂'s bare levels, and so the dipole, are those of its partly filled plane, and may be far from a real surface's. So may the line-up, where the crystals hardly bond.", "The Fermi level has reached r²SCAN's own conduction band, whose carriers hold it back, so the barriers are less sure. The edges are read just behind the relaxed atoms.", "A negative barrier's size isn't reliable, since the edges were corrected after the charge had settled, and the k-mesh misses the band's extremum. It means that there is little or no barrier, and that the other is about the gap.", "The joined cell has rearranged, moving an atom of Hg in HgCdTe₂ by 2.7 Å, and another search could end elsewhere.", "Alone, the slab of HgCdTe₂ has rearranged, moving an atom of Hg by 1.5 Å. Its bare levels are that slab's, and the work is measured against it."]}, "run_times": ["structure search with the learned potential PET-MAD and D3 (62 atoms): 169 s on 16 vCPUs (AMD EPYC).", "r²SCAN+rVV10 potentials and edges of a bulk crystal in our DFT code (4 atoms): 4 s on 16 vCPUs (AMD EPYC).", "HSE06 band edges of a bulk crystal in our DFT code (4 atoms): 8 s on 16 vCPUs (AMD EPYC).", "r²SCAN+rVV10 relaxation of a slab in our DFT code, 7 runs (30 to 62 atoms): 41 to 449 s each on 16 vCPUs (AMD EPYC, Intel Xeon).", "r²SCAN+rVV10 single point of a slab in our DFT code, 7 runs (30 to 62 atoms): 37 to 384 s each on 16 vCPUs (AMD EPYC, Intel Xeon)."]}